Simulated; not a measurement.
{"formula": "Pd(PO4)(OH)", "space_group": "P-1", "property": "effective masses", "method": {"name": "r²SCAN without spin–orbit coupling or phonons, as the bare bands' conductivity masses, averaged over each edge's carriers at 300 K", "program": "The DFT code and BoltzTraP2 26.3.1"}, "notes": ["A carrier's mass is the harmonic mean over directions.", "The distance to the next band is the least at one k-point, among the states within 0.1 eV of the edge.", "Coordinates of k are in the reciprocal axes of the conventional cell.", "The remaining notes are on the crystal's structure and ground state.", "In our tests on compounds of Rh, Ir, Pd, Pt or Au with oxygen or a halogen, the gap in r²SCAN was typically 30 to 50% narrower than HSE06's, which may itself be too wide."], "caution": "Some of these results are doubtful; see the notes after them.", "structure": {"cell": {"a": 5.123, "b": 5.215, "c": 7.181, "alpha": 108.61, "beta": 107.2, "gamma": 99.17}, "sites": [["Pd", "1a", 0, 0, 0], ["Pd", "1h", 0.5, 0.5, 0.5], ["H", "2i", 0.0187, 0.6468, 0.6881], ["P", "2i", 0.4295, 0.0878, 0.7543], ["O", "2i", 0.1329, 0.3607, 0.2521], ["O", "2i", 0.2448, 0.8219, 0.1566], ["O", "2i", 0.3071, 0.7603, 0.6403], ["O", "2i", 0.3115, 0.1778, 0.9311], ["O", "2i", 0.324, 0.2261, 0.5975]], "relaxed_in": "r²SCAN", "starting_structure": "a guess, made by putting other elements into another crystal's structure, and relaxing or resizing it with learned potentials"}, "values": {"electron_mass_mₑ": 2.3, "electron_masses_by_direction_mₑ": {"at 7° from [111]": 1.1, "at 16° from [1−10]": 3.3, "at 14° from [11−1]": 6.5}, "electron_density_of_states_mass_mₑ": 2.9, "effective_density_of_conduction_states_at_300_K_per_cm3": 1.2e+20, "conduction_bottom_at": "zone-boundary point k = (0.5, 0, −0.5)", "distance_to_the_next_conduction_band_eV": 0.2, "hole_mass_mₑ": 2.8, "hole_masses_by_direction_mₑ": {"at 10° from [11−1]": 1.5, "at 28° from [101]": 3.6, "at 20° from the normal to the ac plane": 9.0}, "hole_density_of_states_mass_mₑ": 3.5, "effective_density_of_valence_states_at_300_K_per_cm3": 1.7e+20, "valence_top_at": "zone-boundary point k = (0.5, 0, −0.5)", "distance_to_the_next_valence_band_eV": 0.29}, "ground_state": {"method": "r²SCAN", "program": "dft", "energy_above_hull_meV_per_atom": 0, "magnetic_order": "none"}, "notes_on_the_results": {"notes": ["The gap of these bands, 1.23 eV, is well under HSE06's with spin–orbit coupling, 2.43, so their edges may be other states than the real ones, or have other shapes."], "on_the_method": {"known_error": "These bands' gap is far from HSE06's, which our tests don't cover, and a light band's mass can then be off by a factor of two or more."}}, "run_times": {"this_property": ["r²SCAN single point with band energies, 5 runs (16 atoms, 72 k-points): from 5 s (bands at 111 k-points) to 10 s (bands at 184 k-points) on 16 vCPUs, summing to 37 s.", "BoltzTraP2, band interpolation and Boltzmann transport (16 atoms, 5 bands, 558 irreducible k-points): 19 s on 4 vCPUs (AMD EPYC).", "Together these used 11 vCPU-minutes."]}}